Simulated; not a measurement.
{"formula": "SrTi2O5", "space_group": "C2", "property": "band gap", "method": {"name": "HSE06, without phonons or spin–orbit coupling, but for the values that name the coupling", "program": "dft", "known_error": "In our tests on 25 oxides of early transition metals to which it gave 2 to 4 eV, HSE06 missed the measured gap, mostly an edge of absorption, by 0.4 eV on average, and was usually too wide."}, "notes": ["Coordinates of k are in the reciprocal axes of the conventional cell."], "structure": {"cell": {"a": 16.694, "b": 3.867, "c": 9.292, "beta": 102.14}, "sites": [["Sr", "2a", 0, 0, 0], ["Sr", "4c", 0.1409, 0.0014, 0.5013], ["Ti", "4c", 0.0384, 0.5237, 0.7088], ["Ti", "4c", 0.162, 0.4955, 0.1957], ["Ti", "4c", 0.2068, 0.4926, 0.8715], ["O", "2b", 0, 0.4898, 0.5], ["O", "4c", 0.0356, 0.9899, 0.7093], ["O", "4c", 0.0512, 0.4913, 0.1911], ["O", "4c", 0.1095, 0.4956, 0.929], ["O", "4c", 0.154, 0.4966, 0.6804], ["O", "4c", 0.1725, 0.9949, 0.1638], ["O", "4c", 0.202, 0.498, 0.3851], ["O", "4c", 0.2356, 0.9942, 0.8964]], "relaxed_in": "r²SCAN", "starting_structure": "a guess, made by putting other elements into another crystal's structure, and relaxing or resizing it with learned potentials"}, "values": {"band_gap_eV": 3.55, "gap_type": "indirect", "valence_top_at": "zone-boundary point k = (0.5, 0.5, −0.5)", "conduction_bottom_at": "zone-boundary point k = (1, 0, −0.5)", "least_direct_gap_eV": 4.18, "least_direct_gap_at": "zone-boundary point k = (1, 0, −0.5)", "band_gap_with_spin_orbit_eV": 3.55}, "ground_state": {"method": "r²SCAN", "program": "dft", "energy_above_hull_meV_per_atom": 11, "band_gap_eV": 2.45, "magnetic_order": "none"}, "notes_on_the_results": {"notes": ["Spin–orbit coupling doesn't change the gap in r²SCAN on this structure, and so is taken not to change HSE06's."]}, "run_times": {"this_property": ["HSE06 single point with band energies (24 atoms, 36 k-points, bands at 2 k-points): 2.0 min on 16 vCPUs (AMD EPYC).", "r²SCAN+SOC single point with band energies (24 atoms, 36 k-points, with a search for the band edges): 11 min on 16 vCPUs (AMD EPYC).", "Together these used 3.4 vCPU-hours.", "Of these, the runs added for a study of the band edges with spin–orbit coupling used 2.9 vCPU-hours."]}}